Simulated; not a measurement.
{"series": "Ordered monolayers: R = butyl; bare Ir(111); 5.24 molecules per nm²", "what_changes": "the head", "about": "These values are gathered from the members' own records, and the series may have further members that aren't given here. A pair of members is compared in the methods that have both. The methods disagree on it if two put it in opposite orders, each by more than any stated margin, and it's otherwise too close to tell if one is within that margin. Signs are counted likewise. A percentage is null where the mean size is within the margin. Agreement between methods doesn't show that they're right.", "quantities": [{"quantity": "the energy of the equation, per molecule, in eV"}, {"quantity": "the change of work function, in eV", "members": [{"member": "R–COOH → RCOO* + ½ H₂", "r²SCAN+rVV10": -2.32, "optB88-vdW": -2.27, "BEEF-vdW": -2.15}, {"member": "R–C≡CH → RCC* + ½ H₂", "r²SCAN+rVV10": -2.66, "optB88-vdW": -2.56, "BEEF-vdW": -2.46}, {"member": "R–NH₂ → RNH₂*", "r²SCAN+rVV10": -3.7, "optB88-vdW": -3.63, "BEEF-vdW": -3.57}, {"member": "R–OH → RO* + ½ H₂", "r²SCAN+rVV10": -1.26, "optB88-vdW": -1.25, "BEEF-vdW": -1.11}, {"member": "R–SH → RS* + ½ H₂", "r²SCAN+rVV10": -2.31, "optB88-vdW": -2.28, "BEEF-vdW": -2.16}, {"member": "R–SO₃H → RSO₃* + ½ H₂", "r²SCAN+rVV10": -3.64, "optB88-vdW": -3.58, "BEEF-vdW": -3.44}], "agreement": {"margin": 0.3}}]}